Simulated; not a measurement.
{"material": "amorphous Sr₄₀Si₃₈Al₂₂ oxide", "family": "silicate, aluminate and oxynitride glasses", "design": {"Al": 22, "Mg": 0, "Sr": 40, "La": 0, "Y": 0, "Sc": 0, "Ta": 0, "Ti": 0, "nitrogen": 0}, "nominal_atomic_percent": {"Sr": 16.06, "Si": 15.26, "Al": 8.84, "O": 59.84}, "method": "One small cell of this glass, which a learned potential quenched from the melt. r²SCAN in the DFT code relaxed the atoms without spin, in a cell whose volume the potential had set, and HSE06 was run on the result. A gap lies between a cell's highest filled and lowest empty levels at Γ, so tail and defect states count. The formation energy is from the elements' crystals and O₂ and N₂ molecules, with no correction. The quench is many orders of magnitude faster than any real melt's, and the glass has no hydrogen or pores, so a deposited film may be denser or lighter. This composition may crystallise or unmix when it is really melted.", "check_against_measurements": "None of these values has been checked against measurements.", "atoms_in_the_cell": {"Al": 6, "O": 46, "Si": 12, "Sr": 13}, "shows_crystalline_order": false, "formation_energy_ev_per_atom": -3.171, "r2scan_gap_ev": 4.396, "hse06_gap_ev": 5.464, "relaxation": {"converged": true, "steps": 7, "energy_change_ev": -0.097, "largest_force_left_ev_per_angstrom": 0.026}, "structure_from_the_learned_potential": {"cubic_cell_side_angstrom": 10.488, "positions_angstrom": {"Al": [[3.899, 10.265, 3.038], [9.46, 10.052, 4.59], [7.115, 7.291, 8.431], [8.549, 5.268, 3.017], [9.351, 2.832, 4.842], [2.5, 4.646, 1.811]], "O": [[2.79, 4.584, 5.665], [6.177, 4.446, 5.957], [1.928, 0.82, 9.181], [5.412, 7.201, 8.646], [0.606, 9.495, 4.816], [7.78, 6.704, 9.909], [1.855, 3.969, 3.317], [0.46, 3.279, 5.404], [0.584, 5.88, 4.916], [8.417, 9.688, 5.931], [8.381, 3.0, 6.308], [6.254, 2.644, 7.957], [9.386, 1.231, 4.173], [2.617, 6.381, 1.929], [2.849, 0.347, 4.331], [10.051, 5.884, 10.139], [8.78, 9.261, 3.139], [9.155, 0.463, 8.253], [4.237, 1.276, 2.098], [9.703, 3.156, 10.107], [2.943, 8.958, 2.337], [3.62, 2.18, 7.559], [4.692, 2.061, 9.999], [5.43, 9.858, 3.729], [2.773, 8.154, 10.329], [9.898, 8.449, 7.846], [8.851, 3.606, 3.359], [1.38, 4.109, 0.612], [7.258, 9.998, 1.087], [7.556, 5.917, 1.676], [4.914, 7.519, 1.279], [4.194, 10.188, 8.017], [4.047, 3.869, 1.478], [7.304, 9.046, 8.152], [9.8, 0.241, 1.041], [6.403, 2.677, 1.323], [0.828, 4.465, 8.432], [4.452, 4.453, 8.738], [2.94, 8.557, 5.799], [1.924, 0.435, 6.675], [7.852, 5.995, 4.452], [7.709, 6.312, 7.073], [9.329, 8.171, 0.84], [9.84, 6.049, 2.117], [5.681, 7.018, 5.469], [6.081, 1.89, 5.398]], "Si": [[0.263, 4.413, 9.941], [2.952, 0.682, 7.974], [4.702, 2.91, 8.573], [8.893, 6.526, 0.693], [3.304, 7.731, 1.287], [4.816, 2.467, 1.126], [8.768, 9.575, 1.499], [6.758, 2.955, 6.395], [8.763, 9.558, 7.538], [1.421, 4.518, 4.842], [2.089, 9.849, 5.422], [6.845, 5.948, 5.732]], "Sr": [[6.483, 7.82, 3.1], [10.143, 6.172, 7.185], [5.528, 9.44, 6.145], [0.282, 2.202, 7.75], [3.76, 6.305, 7.101], [0.08, 2.381, 1.91], [3.776, 2.575, 4.891], [5.652, 5.522, 0.101], [0.678, 9.32, 9.78], [5.188, 9.227, 9.938], [7.826, 1.612, 9.96], [6.966, 1.178, 3.172], [0.832, 7.56, 3.254]]}}, "structure_relaxed_by_dft": {"cubic_cell_side_angstrom": 10.488, "positions_angstrom": {"Al": [[3.874, 10.243, 3.01], [9.459, 10.054, 4.589], [7.113, 7.325, 8.446], [8.619, 5.303, 3.038], [9.366, 2.833, 4.829], [2.499, 4.632, 1.793]], "O": [[2.772, 4.594, 5.678], [6.195, 4.475, 5.977], [1.923, 0.854, 9.172], [5.406, 7.226, 8.629], [0.606, 9.502, 4.833], [7.74, 6.812, 9.961], [1.854, 3.973, 3.311], [0.488, 3.244, 5.401], [0.542, 5.849, 4.917], [8.427, 9.704, 5.943], [8.381, 2.998, 6.286], [6.271, 2.635, 7.931], [9.366, 1.232, 4.163], [2.633, 6.365, 1.911], [2.814, 0.369, 4.278], [9.953, 5.819, 10.15], [8.753, 9.265, 3.144], [9.181, 0.456, 8.276], [4.229, 1.204, 2.006], [9.706, 3.103, 10.133], [2.907, 8.945, 2.308], [3.642, 2.186, 7.561], [4.726, 2.048, 9.968], [5.396, 9.828, 3.723], [2.745, 8.134, 10.305], [9.896, 8.448, 7.862], [8.922, 3.632, 3.348], [1.35, 4.11, 0.618], [7.245, 9.962, 1.081], [7.583, 5.892, 1.694], [4.903, 7.545, 1.267], [4.177, 10.171, 8.027], [4.036, 3.829, 1.442], [7.298, 9.076, 8.151], [9.759, 0.266, 1.063], [6.396, 2.623, 1.334], [0.789, 4.452, 8.454], [4.485, 4.454, 8.731], [2.954, 8.576, 5.748], [1.96, 0.451, 6.66], [7.879, 5.997, 4.474], [7.718, 6.333, 7.101], [9.35, 8.197, 0.833], [9.871, 6.13, 2.142], [5.708, 7.034, 5.472], [6.059, 1.931, 5.364]], "Si": [[0.223, 4.386, 9.957], [2.964, 0.696, 7.981], [4.728, 2.916, 8.561], [8.882, 6.55, 0.717], [3.291, 7.722, 1.26], [4.817, 2.434, 1.101], [8.757, 9.569, 1.501], [6.76, 2.971, 6.37], [8.768, 9.562, 7.552], [1.41, 4.504, 4.837], [2.099, 9.87, 5.4], [6.876, 5.97, 5.75]], "Sr": [[6.454, 7.783, 3.101], [10.142, 6.176, 7.204], [5.511, 9.433, 6.163], [0.286, 2.207, 7.76], [3.792, 6.299, 7.109], [0.139, 2.347, 1.927], [3.717, 2.558, 4.974], [5.668, 5.549, 0.084], [0.676, 9.357, 9.786], [5.202, 9.244, 9.949], [7.852, 1.577, 9.979], [6.939, 1.134, 3.17], [0.889, 7.546, 3.299]]}}, "run_times": ["a learned potential's quench at 7 K/ps in LAMMPS, 4 melts to a run, 4 runs (398 to 401 atoms): 3,312 to 3,410 s each on 4 vCPUs (AMD EPYC).", "a learned potential's quench of 6 small cells in LAMMPS (82 atoms): 180 s on 4 vCPUs (AMD EPYC).", "r²SCAN relaxation, 6 runs (77 to 82 atoms): 24 to 38 s each on 16 vCPUs (AMD EPYC, Intel Xeon).", "r²SCAN single point, 6 runs (77 to 82 atoms): 7 to 12 s each on 16 vCPUs (AMD EPYC, Intel Xeon).", "HSE06 single point, 6 runs (77 to 82 atoms): 16 to 39 s each on 16 vCPUs (AMD EPYC, Intel Xeon)."]}